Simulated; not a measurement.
{"material": "P6₃/mmc WS₂(0001) on R-3m CaCN₂(11-20)", "family": "junctions of semiconductors and insulators", "design": {"substrate": "CaCN2", "film": "WS2", "fit": 1}, "method": "One abrupt interface between two stoichiometric slabs in vacuum, at 0 K, with the film strained to the substrate. Indices are on the axes of each space group's standard setting. Each crystal was relaxed beforehand in r²SCAN+rVV10 in VASP. The learned potential PET-MAD ranked its faces and endings, and with D3 chose the arrangement, and but for magnetic metals and some other magnets set the film's thinning and inner displacements and each slab's far face, which DFT holds as they are. r²SCAN+rVV10 in our DFT code (PAW, 480 eV, dipole correction) relaxed up to 6 Å on each side of the interface, and the same atoms of each slab alone, for up to three pairs of endings. The values are those of the pair with the highest work of separation less the cost of its two cuts, which is the potential's less what the bare slabs gain in DFT. Band edges are those of the unstrained bulk crystals in HSE06, plus any spin–orbit shift from r²SCAN in VASP, lined up by the atoms' potentials in each slab's middle, and followed to the interface along any field there.", "check_against_measurements": {"summary": "The valence offsets were compared with published measurements on 103 pairs, whatever face was measured, and the conduction offsets on 40, many of them derived from measured gaps. They were 0.91 and 0.93 eV off (root mean square). Half of the valence offsets were within 0.38 eV, but 19 missed by over 1 eV, and the worst by 3.9 eV. Sorted afterwards, those with a face that is said to be made neutral by a partly filled plane, or with a warning of a field, did no better than predicting no change, and those with a gap of over 6 eV were about 1.2 eV off. The work and the dipole are unchecked. About a fifth of the library was added after this comparison: most of its magnets, ordered alloys and semimetals, every crystal of over 24 atoms, and those with Pr, Nd or a noble gas.", "properties": {"valence offset": {"bar": "missed, with a mean error in a change of 0.92 eV, against a bar of 0.35 and 1.76 for predicting no change", "least_change_taken_as_resolved": "0.95 eV"}, "conduction offset": {"bar": "missed, with a mean error in a change of 0.70 eV, against a bar of 0.35 and 1.42 for predicting no change", "least_change_taken_as_resolved": "0.95 eV"}}}, "known_limit": "Our DFT code often warns that a k-mesh, which is shifted off Γ, lacks the crystal's symmetry. For 107 bulk crystals with that warning, the HSE06 gaps were within 0.1 eV of VASP's. Its effect on the slabs is untested.", "warnings": ["Nothing tests how far the two crystals would react in time, or whether this interface could be grown. Other faces, endings or oxygen contents can give very different values."], "substrate": {"formula": "CaCN2", "space_group": "R-3m", "lattice_lengths_A": [3.667, 3.667, 14.834], "face": "(11-20)", "cells_in_the_ending": 1, "outer_planes_before_relaxing": "CaCN₂, CaCN₂ at 1.8 Å", "on_the_relaxed_bare_face": "each element's outermost atom lies at a depth of 0.0 Å for C, 0.0 Å for N and 0.1 Å for Ca", "hse06_gap_eV": 4.85, "r2scan_rvv10_gap_without_spin_orbit_coupling_eV": 3.92, "spin_orbit_coupling_included": false, "bare_ionisation_energy_eV": 5.18, "bare_electron_affinity_eV": 0.32}, "film": {"formula": "WS2", "space_group": "P6_3/mmc", "lattice_lengths_A": [3.167, 3.167, 12.419], "face": "(0001)", "cells_in_the_ending": 1, "outer_planes_before_relaxing": "S, W at 1.6 Å", "on_the_relaxed_bare_face": "each element's outermost atom lies at a depth of 0.0 Å for S and 1.6 Å for W", "note": "The lattice lengths are the unstrained crystal's, and the bare levels the strained film's.", "hse06_gap_eV": 1.5, "r2scan_rvv10_gap_without_spin_orbit_coupling_eV": 1.11, "spin_orbit_coupling_included": true, "bare_ionisation_energy_eV": 5.41, "bare_electron_affinity_eV": 3.91}, "fit": "11 cells of WS₂(0001) on 3 of CaCN₂(11-20), with [1-100] along [1-10-1], in 94.2 Å² and 252 atoms; the film is strained by +1.4% and −2.8% in the plane and +1.0% along its normal", "values": {"valence_offset_eV": -0.13, "conduction_offset_eV": -3.48, "work_of_separation_J_per_m2": 0.37, "shortest_distance_across_A": 2.96, "interface_dipole_eV": 0.1, "alignment": "between types I and II, as the two valence edges are nearly level"}, "standard_errors": {}, "definitions": {"valence_offset_eV": "The film's valence edge less the substrate's.", "conduction_offset_eV": "The film's conduction edge less the substrate's.", "work_of_separation_J_per_m2": "The energy to part the interface into two relaxed slabs, with the film still strained.", "shortest_distance_across_A": "The shortest distance between an atom of the substrate and one of the film.", "interface_dipole_eV": "How far joining raises the film's levels against the substrate's, from where a common vacuum level puts them."}, "search": ["the learned potential PET-MAD, with D3's dispersion, relaxed 32 placings, and has a work of separation of 0.48 J/m² for this one", "CaCN₂ ends, before relaxing and in one cell of its face, in CaCN₂, CaCN₂ at 1.8 Å", "WS₂ ends, before relaxing and in one cell of its face, in S, W at 1.6 Å"], "other_endings": [], "bonding": "shortest distance across 2.96 Å (S–C, the film's atom first); contacts within 1.17 times their covalent radii and 0.7 Å of both atoms' shortest: S–Ca 3.2 per nm² at 3.18–3.21 Å", "structure": {"cell_A": [[5.379, 0.0, 0.0], [-2.12, 17.516, 0.0], [0.0, 0.0, 56.0]], "symbols": "Ca C N N Ca C N N Ca C N N Ca C N N Ca C N N Ca C N N Ca C N N Ca C N N Ca C N N Ca C N N Ca C N N Ca C N N Ca C N N Ca C N N Ca C N N Ca C N N Ca C N N Ca C N N Ca C N N Ca C N N Ca C N N Ca C N N Ca C N N Ca C N N Ca C N N Ca C N N Ca C N N Ca C N N Ca C N N Ca C N N S W S S W S S W S S W S S W S S W S S W S S W S S W S S W S S W S S W S S W S S W S S W S S W S S W S S W S S W S S W S S W S S W S S W S S W S S W S S W S S W S S W S S W S S W S S W S S W S S W S S W S S W S S W S S W S S W S S W S S W S S W S S W S S W S S W S", "substrate_atoms": 120, "positions_from_the_learned_potential_A": [[4.14, 2.93, 7.63], [2.71, 0.01, 7.48], [3.74, 0.66, 7.49], [4.55, 5.19, 7.51], [0.01, 0.0, 9.19], [1.45, 2.92, 9.32], [2.56, 3.42, 9.31], [0.33, 2.42, 9.32], [4.13, 2.92, 11.16], [2.69, 0.0, 11.11], [3.82, 0.48, 11.11], [4.44, 5.36, 11.12], [5.38, 0.0, 12.97], [1.44, 2.92, 12.97], [2.57, 3.4, 12.97], [0.31, 2.44, 12.97], [4.13, 2.92, 14.81], [2.69, 0.0, 14.81], [3.82, 0.48, 14.81], [4.44, 5.35, 14.81], [5.38, 0.0, 16.64], [1.44, 2.92, 16.64], [2.57, 3.4, 16.64], [0.31, 2.44, 16.64], [4.13, 2.92, 18.47], [2.69, 0.0, 18.47], [3.82, 0.48, 18.47], [4.44, 5.35, 18.47], [0.01, 0.0, 20.32], [1.42, 2.93, 20.3], [2.55, 3.41, 20.3], [0.3, 2.44, 20.3], [4.1, 2.92, 22.2], [2.7, 0.0, 22.16], [3.82, 0.49, 22.16], [4.45, 5.35, 22.16], [0.02, 0.01, 23.91], [1.4, 2.94, 23.85], [2.45, 3.57, 23.86], [0.36, 2.31, 23.82], [1.64, 8.76, 7.63], [0.21, 5.84, 7.48], [1.24, 6.5, 7.49], [2.05, 11.03, 7.51], [2.89, 5.84, 9.19], [-1.05, 8.76, 9.32], [0.06, 9.26, 9.31], [3.21, 8.26, 9.32], [1.63, 8.76, 11.16], [0.19, 5.84, 11.11], [1.32, 6.32, 11.11], [1.94, 11.2, 11.12], [2.88, 5.84, 12.97], [4.32, 8.76, 12.97], [0.07, 9.24, 12.97], [3.19, 8.27, 12.97], [1.63, 8.76, 14.81], [0.19, 5.84, 14.81], [1.32, 6.32, 14.81], [1.94, 11.19, 14.81], [2.88, 5.84, 16.64], [4.32, 8.76, 16.64], [0.07, 9.24, 16.64], [3.19, 8.27, 16.64], [1.63, 8.76, 18.47], [0.19, 5.84, 18.47], [1.32, 6.32, 18.47], [1.94, 11.19, 18.47], [2.88, 5.84, 20.32], [-1.06, 8.76, 20.3], [0.07, 9.24, 20.3], [3.19, 8.28, 20.3], [1.64, 8.76, 22.2], [0.2, 5.83, 22.17], [1.32, 6.32, 22.18], [1.94, 11.19, 22.18], [2.9, 5.84, 23.93], [-1.05, 8.75, 23.85], [0.01, 9.37, 23.84], [3.28, 8.13, 23.84], [-0.86, 14.6, 7.63], [3.09, 11.68, 7.48], [-1.25, 12.34, 7.49], [-0.45, 16.86, 7.51], [0.39, 11.68, 9.19], [1.82, 14.6, 9.32], [2.94, 15.1, 9.31], [0.71, 14.1, 9.32], [-0.87, 14.6, 11.16], [3.07, 11.68, 11.11], [-1.18, 12.16, 11.11], [-0.56, 17.04, 11.12], [0.38, 11.68, 12.97], [1.82, 14.6, 12.97], [2.95, 15.08, 12.97], [0.69, 14.11, 12.97], [-0.87, 14.6, 14.81], [3.07, 11.68, 14.81], [-1.18, 12.16, 14.81], [-0.56, 17.03, 14.81], [0.38, 11.68, 16.64], [1.82, 14.6, 16.64], [2.95, 15.08, 16.64], [0.69, 14.11, 16.64], [-0.87, 14.6, 18.47], [3.07, 11.68, 18.47], [-1.18, 12.16, 18.47], [-0.56, 17.03, 18.47], [0.38, 11.68, 20.33], [1.82, 14.6, 20.3], [2.95, 15.08, 20.3], [0.69, 14.11, 20.3], [-0.86, 14.6, 22.2], [3.06, 11.68, 22.17], [-1.19, 12.16, 22.17], [-0.55, 17.03, 22.17], [0.37, 11.67, 23.93], [1.82, 14.6, 23.81], [2.85, 15.26, 23.8], [0.78, 13.95, 23.83], [3.49, 8.51, 48.52], [4.33, 6.91, 46.95], [3.49, 8.52, 45.38], [4.33, 6.92, 42.33], [3.49, 8.52, 40.76], [4.33, 6.93, 39.19], [3.49, 8.52, 36.05], [4.33, 6.92, 34.48], [3.49, 8.52, 32.91], [4.34, 6.94, 29.85], [3.49, 8.54, 28.28], [4.34, 6.94, 26.71], [3.6, 11.7, 48.52], [-0.95, 10.1, 46.95], [3.6, 11.7, 45.38], [-0.95, 10.11, 42.33], [3.59, 11.71, 40.76], [-0.95, 10.11, 39.19], [3.59, 11.71, 36.05], [-0.95, 10.11, 34.48], [3.6, 11.71, 32.91], [-0.95, 10.12, 29.86], [3.6, 11.73, 28.3], [-0.95, 10.14, 26.73], [0.86, 10.11, 48.52], [1.69, 8.51, 46.95], [0.86, 10.11, 45.38], [1.69, 8.52, 42.33], [0.85, 10.12, 40.76], [1.69, 8.52, 39.19], [0.85, 10.12, 36.05], [1.69, 8.52, 34.48], [0.85, 10.12, 32.91], [1.7, 8.53, 29.86], [0.85, 10.13, 28.3], [1.69, 8.54, 26.71], [-1.68, 14.88, 48.52], [-0.84, 13.28, 46.95], [-1.68, 14.89, 45.38], [-0.84, 13.29, 42.33], [-1.68, 14.89, 40.76], [-0.84, 13.29, 39.19], [-1.68, 14.89, 36.05], [-0.84, 13.29, 34.48], [-1.68, 14.89, 32.91], [-0.85, 13.31, 29.87], [-1.68, 14.91, 28.3], [-0.84, 13.3, 26.73], [0.96, 13.29, 48.52], [1.8, 11.69, 46.95], [0.96, 13.29, 45.38], [1.79, 11.7, 42.33], [0.96, 13.3, 40.76], [1.79, 11.7, 39.19], [0.96, 13.3, 36.05], [1.79, 11.7, 34.48], [0.96, 13.3, 32.91], [1.79, 11.71, 29.87], [0.95, 13.32, 28.31], [1.79, 11.72, 26.73], [0.55, 0.55, 48.52], [-0.74, 16.47, 46.95], [0.55, 0.55, 45.38], [-0.74, 16.48, 42.33], [0.54, 0.56, 40.76], [-0.74, 16.48, 39.19], [0.54, 0.56, 36.05], [-0.74, 16.48, 34.48], [0.54, 0.56, 32.91], [-0.74, 16.5, 29.86], [0.56, 0.58, 28.29], [-0.73, 16.49, 26.71], [1.06, 16.48, 48.52], [1.9, 14.88, 46.95], [1.06, 16.48, 45.38], [1.9, 14.89, 42.33], [1.06, 16.49, 40.76], [1.9, 14.89, 39.19], [1.06, 16.49, 36.05], [1.9, 14.89, 34.48], [1.06, 16.49, 32.91], [1.9, 14.91, 29.87], [1.07, 16.5, 28.29], [1.9, 14.89, 26.74], [0.65, 3.74, 48.52], [1.49, 2.14, 46.95], [0.65, 3.74, 45.38], [1.48, 2.15, 42.33], [0.65, 3.75, 40.76], [1.48, 2.15, 39.19], [0.65, 3.75, 36.05], [1.48, 2.15, 34.48], [0.65, 3.75, 32.91], [1.5, 2.17, 29.86], [0.66, 3.76, 28.28], [1.51, 2.16, 26.72], [3.29, 2.14, 48.52], [4.12, 0.55, 46.95], [3.29, 2.15, 45.38], [4.12, 0.55, 42.33], [3.28, 2.16, 40.76], [4.12, 0.56, 39.19], [3.28, 2.15, 36.05], [4.12, 0.55, 34.48], [3.29, 2.16, 32.91], [4.13, 0.58, 29.85], [3.3, 2.18, 28.28], [4.14, 0.57, 26.71], [0.75, 6.92, 48.52], [1.59, 5.32, 46.95], [0.75, 6.92, 45.38], [1.59, 5.33, 42.33], [0.75, 6.93, 40.76], [1.59, 5.33, 39.19], [0.75, 6.93, 36.05], [1.59, 5.33, 34.48], [0.75, 6.93, 32.91], [1.6, 5.35, 29.84], [0.76, 6.96, 28.28], [1.6, 5.35, 26.71], [3.39, 5.33, 48.52], [4.23, 3.73, 46.95], [3.39, 5.33, 45.38], [4.22, 3.74, 42.33], [3.39, 5.34, 40.76], [4.22, 3.74, 39.19], [3.39, 5.34, 36.05], [4.22, 3.74, 34.48], [3.39, 5.34, 32.91], [4.24, 3.76, 29.85], [3.41, 5.35, 28.28], [4.24, 3.75, 26.7]], "relaxed_positions_A": [[4.14, 2.93, 7.63], [2.71, 0.01, 7.48], [3.74, 0.66, 7.49], [4.55, 5.19, 7.51], [0.01, 0.0, 9.19], [1.45, 2.92, 9.32], [2.56, 3.42, 9.31], [0.33, 2.42, 9.32], [4.13, 2.92, 11.16], [2.69, 0.0, 11.11], [3.82, 0.48, 11.11], [4.44, 5.36, 11.12], [5.38, 0.0, 12.97], [1.44, 2.92, 12.97], [2.57, 3.4, 12.97], [0.31, 2.44, 12.97], [4.13, 2.92, 14.81], [2.69, 0.0, 14.81], [3.82, 0.48, 14.81], [4.44, 5.35, 14.81], [5.38, 0.0, 16.64], [1.44, 2.92, 16.64], [2.57, 3.4, 16.64], [0.31, 2.44, 16.64], [4.13, 2.92, 18.47], [2.69, 0.0, 18.47], [3.82, 0.48, 18.47], [4.44, 5.35, 18.47], [0.0, 0.0, 20.28], [1.43, 2.92, 20.29], [2.56, 3.41, 20.29], [0.3, 2.44, 20.3], [4.11, 2.93, 22.18], [2.7, 0.0, 22.12], [3.82, 0.5, 22.13], [4.45, 5.35, 22.14], [0.02, 0.01, 23.84], [1.41, 2.95, 23.82], [2.46, 3.58, 23.84], [0.37, 2.3, 23.82], [1.64, 8.76, 7.63], [0.21, 5.84, 7.48], [1.24, 6.5, 7.49], [2.05, 11.03, 7.51], [2.89, 5.84, 9.19], [-1.05, 8.76, 9.32], [0.06, 9.26, 9.31], [3.21, 8.26, 9.32], [1.63, 8.76, 11.16], [0.19, 5.84, 11.11], [1.32, 6.32, 11.11], [1.94, 11.2, 11.12], [2.88, 5.84, 12.97], [4.32, 8.76, 12.97], [0.07, 9.24, 12.97], [3.19, 8.27, 12.97], [1.63, 8.76, 14.81], [0.19, 5.84, 14.81], [1.32, 6.32, 14.81], [1.94, 11.19, 14.81], [2.88, 5.84, 16.64], [4.32, 8.76, 16.64], [0.07, 9.24, 16.64], [3.19, 8.27, 16.64], [1.63, 8.76, 18.47], [0.19, 5.84, 18.47], [1.32, 6.32, 18.47], [1.94, 11.19, 18.47], [2.88, 5.84, 20.29], [-1.05, 8.76, 20.29], [0.07, 9.24, 20.29], [3.2, 8.27, 20.28], [1.65, 8.76, 22.17], [0.2, 5.84, 22.14], [1.32, 6.33, 22.14], [1.95, 11.19, 22.12], [2.89, 5.85, 23.85], [-1.02, 8.75, 23.82], [0.04, 9.37, 23.83], [3.29, 8.14, 23.81], [-0.86, 14.6, 7.63], [3.09, 11.68, 7.48], [-1.25, 12.34, 7.49], [-0.45, 16.86, 7.51], [0.39, 11.68, 9.19], [1.82, 14.6, 9.32], [2.94, 15.1, 9.31], [0.71, 14.1, 9.32], [-0.87, 14.6, 11.16], [3.07, 11.68, 11.11], [-1.18, 12.16, 11.11], [-0.56, 17.04, 11.12], [0.38, 11.68, 12.97], [1.82, 14.6, 12.97], [2.95, 15.08, 12.97], [0.69, 14.11, 12.97], [-0.87, 14.6, 14.81], [3.07, 11.68, 14.81], [-1.18, 12.16, 14.81], [-0.56, 17.03, 14.81], [0.38, 11.68, 16.64], [1.82, 14.6, 16.64], [2.95, 15.08, 16.64], [0.69, 14.11, 16.64], [-0.87, 14.6, 18.47], [3.07, 11.68, 18.47], [-1.18, 12.16, 18.47], [-0.56, 17.03, 18.47], [0.38, 11.68, 20.28], [1.83, 14.59, 20.29], [2.95, 15.08, 20.3], [0.7, 14.11, 20.29], [-0.85, 14.6, 22.18], [3.08, 11.68, 22.13], [-1.18, 12.17, 22.14], [-0.54, 17.03, 22.12], [0.4, 11.66, 23.84], [1.85, 14.59, 23.79], [2.88, 15.26, 23.8], [0.81, 13.94, 23.81], [3.5, 8.55, 48.6], [4.34, 6.95, 47.03], [3.5, 8.55, 45.46], [4.34, 6.96, 42.4], [3.5, 8.56, 40.83], [4.34, 6.96, 39.26], [3.5, 8.56, 36.13], [4.34, 6.96, 34.56], [3.5, 8.56, 32.99], [4.32, 6.94, 29.85], [3.48, 8.54, 28.29], [4.33, 6.95, 26.71], [3.61, 11.73, 48.6], [-0.94, 10.13, 47.03], [3.61, 11.73, 45.46], [-0.94, 10.14, 42.4], [3.6, 11.74, 40.83], [-0.94, 10.14, 39.26], [3.6, 11.74, 36.13], [-0.94, 10.14, 34.56], [3.61, 11.74, 32.99], [-0.96, 10.12, 29.87], [3.59, 11.73, 28.31], [-0.97, 10.14, 26.73], [0.87, 10.14, 48.6], [1.7, 8.54, 47.03], [0.87, 10.14, 45.46], [1.7, 8.55, 42.4], [0.86, 10.15, 40.83], [1.7, 8.55, 39.26], [0.86, 10.15, 36.13], [1.7, 8.55, 34.56], [0.86, 10.15, 32.99], [1.68, 8.53, 29.87], [0.84, 10.12, 28.3], [1.68, 8.54, 26.71], [-1.67, 14.92, 48.6], [-0.83, 13.32, 47.03], [-1.67, 14.92, 45.46], [-0.83, 13.33, 42.4], [-1.67, 14.93, 40.83], [-0.83, 13.33, 39.26], [-1.67, 14.93, 36.13], [-0.83, 13.33, 34.56], [-1.67, 14.93, 32.99], [-0.86, 13.31, 29.88], [-1.69, 14.91, 28.3], [-0.85, 13.31, 26.73], [0.97, 13.32, 48.6], [1.81, 11.72, 47.03], [0.97, 13.33, 45.46], [1.8, 11.73, 42.4], [0.97, 13.33, 40.83], [1.8, 11.73, 39.26], [0.97, 13.33, 36.13], [1.8, 11.73, 34.56], [0.97, 13.33, 32.99], [1.78, 11.71, 29.87], [0.94, 13.32, 28.31], [1.78, 11.72, 26.73], [0.56, 0.58, 48.6], [-0.73, 16.5, 47.03], [0.56, 0.59, 45.46], [-0.73, 16.51, 42.4], [0.55, 0.6, 40.83], [-0.73, 16.51, 39.26], [0.55, 0.59, 36.13], [-0.73, 16.51, 34.56], [0.55, 0.6, 32.99], [-0.74, 16.5, 29.86], [0.55, 0.58, 28.29], [-0.74, 16.48, 26.72], [1.07, 16.51, 48.6], [1.91, 14.91, 47.03], [1.07, 16.51, 45.46], [1.91, 14.92, 42.4], [1.07, 16.52, 40.83], [1.91, 14.92, 39.26], [1.07, 16.52, 36.13], [1.91, 14.92, 34.56], [1.07, 16.52, 32.99], [1.89, 14.9, 29.88], [1.06, 16.5, 28.3], [1.89, 14.89, 26.74], [0.66, 3.77, 48.6], [1.5, 2.17, 47.03], [0.66, 3.77, 45.46], [1.49, 2.18, 42.4], [0.66, 3.78, 40.83], [1.49, 2.18, 39.26], [0.66, 3.78, 36.13], [1.49, 2.18, 34.56], [0.66, 3.78, 32.99], [1.49, 2.17, 29.86], [0.65, 3.76, 28.27], [1.5, 2.15, 26.72], [3.3, 2.18, 48.6], [4.13, 0.58, 47.03], [3.3, 2.18, 45.46], [4.13, 0.59, 42.4], [3.29, 2.19, 40.83], [4.13, 0.59, 39.26], [3.29, 2.19, 36.13], [4.13, 0.59, 34.56], [3.3, 2.19, 32.99], [4.12, 0.57, 29.86], [3.29, 2.18, 28.28], [4.12, 0.56, 26.72], [0.76, 6.95, 48.6], [1.6, 5.35, 47.03], [0.76, 6.96, 45.46], [1.6, 5.36, 42.4], [0.76, 6.96, 40.83], [1.6, 5.36, 39.26], [0.76, 6.96, 36.13], [1.6, 5.36, 34.56], [0.76, 6.96, 32.99], [1.59, 5.34, 29.84], [0.75, 6.96, 28.28], [1.58, 5.36, 26.71], [3.4, 5.36, 48.6], [4.24, 3.76, 47.03], [3.4, 5.36, 45.46], [4.23, 3.77, 42.4], [3.4, 5.37, 40.83], [4.23, 3.77, 39.26], [3.4, 5.37, 36.13], [4.23, 3.77, 34.56], [3.4, 5.37, 32.99], [4.23, 3.76, 29.85], [3.39, 5.35, 28.28], [4.23, 3.75, 26.7]], "largest_force_eV_per_A": 0.055}, "run_times": ["structure search with the learned potential PET-MAD and D3 (252 atoms): 814 s on 16 vCPUs (AMD EPYC).", "r²SCAN+rVV10 potentials and edges of a bulk crystal in our DFT code, 2 runs (4 to 6 atoms): 5 to 7 s each on 16 vCPUs (AMD EPYC).", "HSE06 band edges of a bulk crystal in our DFT code, 2 runs (4 to 6 atoms): 8 to 10 s each on 16 vCPUs (AMD EPYC, Intel Xeon).", "r²SCAN+rVV10 relaxation of a slab in our DFT code, 3 runs (120 to 252 atoms): 106 to 1,479 s each on 16 vCPUs (AMD EPYC, Intel Xeon).", "r²SCAN+rVV10 single point of a slab in our DFT code, 3 runs (120 to 252 atoms): 93 to 485 s each on 16 vCPUs (Intel Xeon)."]}